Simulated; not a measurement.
{"material": "Ama2 Sr₂SnS₄(100) on F-43m ZnS(110)", "family": "junctions of semiconductors and insulators", "design": {"substrate": "ZnS", "film": "Sr2SnS4", "fit": 1}, "method": "One abrupt interface between two stoichiometric slabs in vacuum, at 0 K, with the film strained to the substrate. Indices are on the axes of each space group's standard setting. Each crystal was relaxed beforehand in r²SCAN+rVV10 in VASP. The learned potential PET-MAD ranked its faces and endings, and with D3 chose the arrangement, and but for magnetic metals and some other magnets set the film's thinning and inner displacements and each slab's far face, which DFT holds as they are. r²SCAN+rVV10 in our DFT code (PAW, 480 eV, dipole correction) relaxed up to 6 Å on each side of the interface, and the same atoms of each slab alone, for up to three pairs of endings. The values are those of the pair with the highest work of separation less the cost of its two cuts, which is the potential's. Band edges are those of the unstrained bulk crystals in HSE06, plus any spin–orbit shift from r²SCAN in VASP, lined up by the atoms' potentials in each slab's middle, and followed to the interface along any field there.", "check_against_measurements": {"summary": "The valence offsets were compared with published measurements on 103 pairs, whatever face was measured, and the conduction offsets on 40, many of them derived from measured gaps. They were 0.91 and 0.93 eV off (root mean square). Half of the valence offsets were within 0.38 eV, but 19 missed by over 1 eV, and the worst by 3.9 eV. Sorted afterwards, those with a face that is said to be made neutral by a partly filled plane, or with a warning of a field, did no better than predicting no change, and those with a gap of over 6 eV were about 1.2 eV off. The work and the dipole are unchecked. About a fifth of the library was added after this comparison: most of its magnets, ordered alloys and semimetals, every crystal of over 24 atoms, and those with Pr, Nd or a noble gas.", "properties": {"valence offset": {"bar": "missed, with a mean error in a change of 0.92 eV, against a bar of 0.35 and 1.76 for predicting no change", "least_change_taken_as_resolved": "0.95 eV"}, "conduction offset": {"bar": "missed, with a mean error in a change of 0.70 eV, against a bar of 0.35 and 1.42 for predicting no change", "least_change_taken_as_resolved": "0.95 eV"}}}, "known_limit": "Our DFT code often warns that a k-mesh, which is shifted off Γ, lacks the crystal's symmetry. For 107 bulk crystals with that warning, the HSE06 gaps were within 0.1 eV of VASP's. Its effect on the slabs is untested.", "warnings": ["Sr₂SnS₄'s bare levels, and so the dipole, are those of its partly filled plane, and may be far from a real surface's.", "Nothing tests whether the two crystals would react, or whether this interface could be grown. Other faces, endings or oxygen contents can give very different values."], "substrate": {"formula": "ZnS", "space_group": "F-43m", "lattice_lengths_A": [5.37, 5.37, 5.37], "face": "(110)", "cells_in_the_ending": 1, "outer_planes_before_relaxing": "ZnS, ZnS at 1.9 Å", "hse06_gap_eV": 3.4, "r2scan_rvv10_gap_without_spin_orbit_coupling_eV": 2.7, "spin_orbit_coupling_included": true, "bare_ionisation_energy_eV": 6.79, "bare_electron_affinity_eV": 3.39}, "film": {"formula": "Sr2SnS4", "space_group": "Ama2", "lattice_lengths_A": [9.994, 10.327, 7.275], "face": "(100)", "cells_in_the_ending": 2, "outer_planes_before_relaxing": "Sr, S₂ at 0.5 Å, Sr₂Sn₂S₄ at 2.5 Å", "note": "The lattice lengths are the unstrained crystal's, and the bare levels the strained film's.", "hse06_gap_eV": 3.59, "r2scan_rvv10_gap_without_spin_orbit_coupling_eV": 3.03, "spin_orbit_coupling_included": true, "bare_ionisation_energy_eV": 5.83, "bare_electron_affinity_eV": 2.24}, "fit": "2 cells of Sr₂SnS₄(100) on 4 of ZnS(110), with [001] along [1-10], in 81.6 Å² and 136 atoms; the film is strained by +4.4% and +4.0% in the plane and −3.9% along its normal", "values": {"valence_offset_eV": -0.46, "conduction_offset_eV": -0.28, "work_of_separation_J_per_m2": 0.51, "shortest_distance_across_A": 2.35, "interface_dipole_eV": -1.43, "alignment": "staggered (type II), with the lower conduction edge in Sr₂SnS₄ and the higher valence edge in ZnS"}, "standard_errors": {}, "definitions": {"valence_offset_eV": "The film's valence edge less the substrate's.", "conduction_offset_eV": "The film's conduction edge less the substrate's.", "work_of_separation_J_per_m2": "The energy to part the interface into two relaxed slabs, with the film still strained.", "shortest_distance_across_A": "The shortest distance between an atom of the substrate and one of the film.", "interface_dipole_eV": "How far joining raises the film's levels against the substrate's, from where a common vacuum level puts them."}, "search": ["the learned potential PET-MAD, with D3's dispersion, relaxed 32 placings, and has a work of separation of 0.54 J/m² for this one", "ZnS ends, before relaxing and in one cell of its face, in ZnS, ZnS at 1.9 Å", "Sr₂SnS₄(100) is made neutral by a partly filled outer plane, and ends, before relaxing and in 2 cells of its face, in Sr, S₂ at 0.5 Å, Sr₂Sn₂S₄ at 2.5 Å"], "other_endings": [], "bonding": "shortest distance across 2.35 Å (S–Zn, the film's atom first); contacts within 1.17 times their covalent radii and 0.7 Å of both atoms' shortest: S–Zn 2.5 per nm² at 2.35–2.41 Å, Sr–S 2.5 per nm² at 2.78–3.17 Å", "structure": {"cell_A": [[7.595, 0.0, 0.0], [0.0, 10.741, 0.0], [0.0, 0.0, 50.4]], "symbols": "Zn S Zn S Zn S Zn S Zn S Zn S Zn S Zn S Zn S Zn S Zn S Zn S Zn S Zn S Zn S Zn S Zn S Zn S Zn S Zn S Zn S Zn S Zn S Zn S Zn S Zn S Zn S Zn S Zn S Zn S Zn S Zn S Zn S Zn S Zn S Zn S Zn S Zn S Zn S Zn S Sr S S Sr Sn S S Sr Sn S S S S Sr Sr S S Sr Sn S S Sr Sn S S S S Sr Sr S S Sr Sn S S Sr Sn S S S S Sr Sr S S Sr Sn S S Sr Sn S S S S Sr", "substrate_atoms": 80, "positions_from_the_learned_potential_A": [[1.9, 3.07, 7.09], [3.8, 4.12, 6.52], [0.0, 10.74, 8.46], [1.9, 1.34, 8.56], [1.9, 2.7, 10.47], [0.0, 4.05, 10.42], [3.8, 5.37, 12.34], [1.9, 1.34, 12.34], [1.9, 2.69, 14.24], [3.8, 4.03, 14.24], [0.0, 0.0, 16.14], [1.9, 1.34, 16.14], [1.9, 2.69, 18.04], [0.0, 4.03, 18.04], [7.57, 0.01, 19.94], [1.88, 1.35, 19.91], [1.94, 2.7, 21.8], [0.03, 4.06, 21.89], [0.05, 10.63, 23.63], [2.0, 1.2, 23.55], [1.9, 8.44, 7.09], [3.8, 9.49, 6.52], [0.0, 5.37, 8.46], [1.9, 6.71, 8.56], [1.9, 8.07, 10.47], [0.0, 9.42, 10.42], [3.8, 10.74, 12.34], [1.9, 6.71, 12.34], [1.9, 8.06, 14.24], [3.8, 9.4, 14.24], [0.0, 5.37, 16.14], [1.9, 6.71, 16.14], [1.9, 8.06, 18.04], [0.0, 9.4, 18.04], [0.03, 5.37, 19.93], [1.92, 6.72, 19.94], [1.88, 8.04, 21.89], [7.54, 9.33, 21.76], [7.51, 5.88, 23.31], [1.81, 6.9, 23.87], [5.69, 3.07, 7.09], [7.59, 4.12, 6.52], [3.8, 10.74, 8.46], [5.7, 1.34, 8.56], [5.7, 2.7, 10.47], [3.8, 4.05, 10.42], [0.0, 5.37, 12.34], [5.7, 1.34, 12.34], [5.7, 2.69, 14.24], [0.0, 4.03, 14.24], [3.8, 0.0, 16.14], [5.7, 1.34, 16.14], [5.7, 2.69, 18.04], [3.8, 4.03, 18.04], [3.8, 0.03, 19.9], [5.69, 1.39, 19.96], [5.69, 2.74, 21.89], [3.79, 4.09, 21.93], [4.02, 0.3, 23.25], [5.85, 1.45, 23.81], [5.69, 8.44, 7.09], [7.59, 9.49, 6.52], [3.8, 5.37, 8.46], [5.7, 6.71, 8.56], [5.7, 8.07, 10.47], [3.8, 9.42, 10.42], [0.0, 10.74, 12.34], [5.7, 6.71, 12.34], [5.7, 8.06, 14.24], [0.0, 9.4, 14.24], [3.8, 5.37, 16.14], [5.7, 6.71, 16.14], [5.7, 8.06, 18.04], [3.8, 9.4, 18.04], [3.8, 5.34, 19.97], [5.7, 6.67, 19.9], [5.65, 7.95, 21.85], [3.82, 9.37, 21.75], [3.68, 5.55, 23.84], [5.58, 6.83, 23.83], [4.86, 7.21, 43.88], [6.86, 5.03, 43.61], [3.79, 9.97, 43.83], [1.51, 9.6, 41.8], [1.12, 4.97, 42.07], [6.49, 8.23, 41.86], [2.73, 6.82, 41.98], [5.24, 3.61, 41.51], [5.25, 10.32, 41.97], [2.45, 2.98, 42.25], [6.94, 1.25, 42.05], [7.57, 4.83, 39.95], [3.83, 10.39, 40.02], [4.8, 7.43, 39.55], [1.17, 2.1, 39.64], [7.55, 9.96, 39.05], [3.75, 4.59, 39.05], [1.45, 5.47, 37.15], [1.41, 9.9, 37.15], [6.37, 6.67, 37.15], [3.03, 8.11, 37.15], [5.24, 0.1, 37.15], [5.2, 4.53, 37.15], [2.57, 1.3, 37.15], [6.83, 2.74, 37.15], [7.56, 9.97, 35.24], [3.76, 4.6, 35.24], [4.85, 7.47, 34.74], [1.06, 2.1, 34.74], [7.55, 4.96, 34.24], [3.75, 10.33, 34.24], [1.46, 9.44, 32.34], [1.42, 5.04, 32.34], [6.37, 8.26, 32.34], [3.05, 6.81, 32.34], [5.25, 4.07, 32.34], [5.21, 10.41, 32.34], [2.57, 2.89, 32.34], [6.85, 1.44, 32.34], [7.53, 5.01, 30.44], [3.76, 10.29, 30.45], [5.03, 7.42, 29.86], [1.01, 2.1, 29.94], [0.03, 9.82, 29.46], [3.68, 4.73, 29.54], [1.48, 6.02, 27.96], [1.44, 9.92, 27.5], [6.28, 6.42, 27.25], [3.22, 8.32, 27.4], [5.15, 10.69, 27.75], [4.95, 4.48, 27.52], [2.51, 1.34, 27.48], [6.42, 2.59, 27.83], [7.33, 9.87, 25.81], [3.14, 4.42, 25.88], [0.65, 2.52, 25.6]], "relaxed_positions_A": [[1.9, 3.07, 7.09], [3.8, 4.12, 6.52], [0.0, 10.74, 8.46], [1.9, 1.34, 8.56], [1.9, 2.7, 10.47], [0.0, 4.05, 10.42], [3.8, 5.37, 12.34], [1.9, 1.34, 12.34], [1.9, 2.69, 14.24], [3.8, 4.03, 14.24], [0.0, 0.0, 16.14], [1.9, 1.34, 16.14], [1.9, 2.69, 18.04], [0.0, 4.03, 18.04], [7.57, 0.01, 19.93], [1.88, 1.35, 19.91], [1.94, 2.71, 21.8], [0.02, 4.05, 21.91], [0.05, 10.64, 23.61], [2.0, 1.19, 23.55], [1.9, 8.44, 7.09], [3.8, 9.49, 6.52], [0.0, 5.37, 8.46], [1.9, 6.71, 8.56], [1.9, 8.07, 10.47], [0.0, 9.42, 10.42], [3.8, 10.74, 12.34], [1.9, 6.71, 12.34], [1.9, 8.06, 14.24], [3.8, 9.4, 14.24], [0.0, 5.37, 16.14], [1.9, 6.71, 16.14], [1.9, 8.06, 18.04], [0.0, 9.4, 18.04], [0.03, 5.37, 19.93], [1.92, 6.71, 19.95], [1.89, 8.03, 21.9], [7.55, 9.32, 21.77], [7.51, 5.88, 23.31], [1.81, 6.89, 23.89], [5.69, 3.07, 7.09], [7.59, 4.12, 6.52], [3.8, 10.74, 8.46], [5.7, 1.34, 8.56], [5.7, 2.7, 10.47], [3.8, 4.05, 10.42], [0.0, 5.37, 12.34], [5.7, 1.34, 12.34], [5.7, 2.69, 14.24], [0.0, 4.03, 14.24], [3.8, 0.0, 16.14], [5.7, 1.34, 16.14], [5.7, 2.69, 18.04], [3.8, 4.03, 18.04], [3.8, 0.02, 19.89], [5.69, 1.38, 19.97], [5.69, 2.74, 21.89], [3.79, 4.08, 21.93], [4.02, 0.28, 23.25], [5.84, 1.44, 23.83], [5.69, 8.44, 7.09], [7.59, 9.49, 6.52], [3.8, 5.37, 8.46], [5.7, 6.71, 8.56], [5.7, 8.07, 10.47], [3.8, 9.42, 10.42], [0.0, 10.74, 12.34], [5.7, 6.71, 12.34], [5.7, 8.06, 14.24], [0.0, 9.4, 14.24], [3.8, 5.37, 16.14], [5.7, 6.71, 16.14], [5.7, 8.06, 18.04], [3.8, 9.4, 18.04], [3.8, 5.34, 19.97], [5.7, 6.67, 19.91], [5.65, 7.94, 21.86], [3.82, 9.36, 21.76], [3.69, 5.54, 23.82], [5.58, 6.84, 23.85], [4.86, 7.21, 43.89], [6.85, 5.03, 43.62], [3.78, 9.97, 43.84], [1.5, 9.6, 41.82], [1.12, 4.97, 42.08], [6.48, 8.23, 41.87], [2.72, 6.82, 41.99], [5.23, 3.62, 41.53], [5.24, 10.32, 41.99], [2.45, 2.98, 42.26], [6.93, 1.25, 42.07], [7.56, 4.83, 39.96], [3.82, 10.39, 40.03], [4.79, 7.44, 39.57], [1.16, 2.1, 39.65], [7.54, 9.97, 39.06], [3.75, 4.59, 39.06], [1.44, 5.47, 37.16], [1.4, 9.9, 37.16], [6.36, 6.67, 37.16], [3.02, 8.11, 37.16], [5.24, 0.1, 37.16], [5.2, 4.53, 37.16], [2.56, 1.3, 37.16], [6.82, 2.74, 37.16], [7.55, 9.97, 35.26], [3.75, 4.6, 35.26], [4.84, 7.47, 34.76], [1.05, 2.1, 34.76], [7.54, 4.96, 34.26], [3.75, 10.33, 34.26], [1.45, 9.44, 32.36], [1.41, 5.04, 32.36], [6.36, 8.26, 32.36], [3.04, 6.81, 32.36], [5.24, 4.07, 32.36], [5.21, 10.41, 32.36], [2.56, 2.89, 32.36], [6.84, 1.44, 32.36], [7.53, 5.02, 30.46], [3.76, 10.3, 30.46], [5.04, 7.44, 29.86], [1.01, 2.11, 29.94], [0.02, 9.82, 29.47], [3.68, 4.74, 29.56], [1.49, 6.03, 27.94], [1.44, 9.93, 27.52], [6.28, 6.42, 27.26], [3.22, 8.33, 27.42], [5.15, 10.71, 27.71], [4.95, 4.48, 27.54], [2.51, 1.35, 27.48], [6.44, 2.6, 27.83], [7.34, 9.88, 25.82], [3.16, 4.41, 25.88], [0.65, 2.55, 25.57]], "largest_force_eV_per_A": 0.042}, "run_times": ["structure search with the learned potential PET-MAD and D3 (136 atoms): 253 s on 16 vCPUs (AMD EPYC).", "r²SCAN+rVV10 potentials and edges of a bulk crystal in our DFT code, 2 runs (2 to 14 atoms): 4 to 10 s each on 16 vCPUs (AMD EPYC).", "HSE06 band edges of a bulk crystal in our DFT code, 2 runs (2 to 14 atoms): 9 to 14 s each on 16 vCPUs (AMD EPYC, Intel Xeon).", "r²SCAN+rVV10 relaxation of a slab in our DFT code, 3 runs (56 to 136 atoms): 40 to 224 s each on 16 vCPUs (AMD EPYC, Intel Xeon).", "r²SCAN+rVV10 single point of a slab in our DFT code, 3 runs (56 to 136 atoms): 23 to 104 s each on 16 vCPUs (AMD EPYC)."]}